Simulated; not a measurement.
{"material": "Pnma Ir₃Si₄(100) on R-3m NaTmS₂(10-11)", "family": "metals on semiconductors and insulators", "design": {"substrate": "NaTmS2", "film": "Ir3Si4", "fit": 1}, "method": "One abrupt interface between two stoichiometric slabs in vacuum, at 0 K, with the film strained to the substrate. Indices are on the axes of each space group's standard setting. Each crystal was relaxed beforehand in r²SCAN+rVV10 in VASP. The learned potential PET-MAD ranked its faces and endings, and with D3 chose the arrangement, and but for magnetic metals and some other magnets set the film's thinning and inner displacements and each slab's far face, which DFT holds as they are. r²SCAN+rVV10 in our DFT code (PAW, 480 eV, dipole correction) relaxed up to 6 Å on each side of the interface, and the same atoms of each slab alone, for up to three pairs of endings. The values are those of the pair with the highest work of separation less the cost of its two cuts, which is the potential's less what the bare slabs gain in DFT. Band edges are those of the unstrained bulk crystals in HSE06, plus any spin–orbit shift from r²SCAN in VASP, lined up by the atoms' potentials in each slab's middle, and followed to the interface along any field there.", "check_against_measurements": {"summary": "The barriers were compared with published measurements on 249 pairs, whatever face was measured and with a pair's two barriers related by its measured gap, and were 0.45 eV off for electrons and 0.53 for holes (root mean square), with the largest misses on wide gaps. Their differences between two substrates under one metal beat predicting none, though for electrons only narrowly without the gaps of over 5 eV, but those between two metals on one substrate didn't: they were 0.44 eV off against 0.38, though 70% of those measured at 0.2 eV or more had the right sign. The works were compared with those of 62 pairs, mostly from liquid drops on ceramics or glass and then raised by 28% (the median by which the solid metals' calculated surface energies exceed their liquids' measured surface tensions), and were 0.76 J/m² too high on average, most of all on nitrides, SiC and diamond, and their differences were worse than predicting none (1.04 against 0.54 J/m²). The dipole is unchecked. Where two metals' barriers were calculated to differ by 0.65 eV or more, the measured difference was typically a third of that, so a ranking of metals is the calculation's, and may not hold in real contacts. The 25 electron barriers that were calculated at 0.6 eV or less, with 1.5 eV or more for holes, were 0.5 eV too low on average. About a fifth of the library was added after this comparison: most of its magnets, ordered alloys and semimetals, every crystal of over 24 atoms, and those with Pr, Nd or a noble gas. Eleven electron barriers with those metals, seven of them Cr's, were then 0.77 eV off, or 0.43 without Cr on BN, which was 2.2 eV too low. Three more were stopped unfinished.", "properties": {"electron barrier": {"bar": "missed, with an error in a change of substrate of 0.63 eV, against a bar of 0.40 and 1.31 for predicting no change", "least_change_taken_as_resolved": "0.65 eV"}, "hole barrier": {"bar": "missed, with an error in a change of substrate of 0.80 eV, against a bar of 0.40 and 1.71 for predicting no change", "least_change_taken_as_resolved": "0.8 eV"}}, "failed": {"a barrier's change between two metals on one substrate": "an error of 0.44 eV, against a bar of 0.40 and 0.38 for predicting no change", "work of separation": "an error in a change of 1.04 J/m², against a bar of 0.45 and 0.54 for predicting no change"}}, "known_limit": "Against measurements of liquid metals on crystals with a gap, this method's works of separation did worse than predicting no change. They are those of ideal, clean faces, and can be many times the measured ones, above all on diamond, SiC and nitrides. Where our DFT code holds a lanthanide's 4f shell in the core, it uses pslibrary's PAW files with an added f projector. That projector was set by agreement with VASP, so a repeat in VASP isn't wholly independent.", "warnings": ["The 4f electrons of Tm are held in the core, as for a trivalent atom, by pslibrary's PAW files with an added f projector that was set by agreement with VASP.", "Only those faces of Ir₃Si₄ that have small cells were tried, so it may have one of lower energy.", "Nothing tests how far the two crystals would react in time, or whether this interface could be grown. Other faces, endings or oxygen contents can give very different values."], "caution": "Some of these results are doubtful; see the notes after them.", "substrate": {"formula": "NaTmS2", "space_group": "R-3m", "lattice_lengths_A": [3.896, 3.896, 19.649], "face": "(10-11)", "cells_in_the_ending": 2, "outer_planes_before_relaxing": "Na, S₂ at 0.8 Å, Tm₂ at 1.7 Å, S₂ at 2.5 Å", "on_the_relaxed_bare_face": "each element's outermost atom lies at a depth of 0.0 Å for Na, 0.5 Å for S and 1.6 Å for Tm", "hse06_gap_eV": 3.17, "r2scan_rvv10_gap_without_spin_orbit_coupling_eV": 2.67, "spin_orbit_coupling_included": true, "bare_ionisation_energy_eV": 5.66, "bare_electron_affinity_eV": 2.49}, "film": {"formula": "Ir3Si4", "space_group": "Pnma", "lattice_lengths_A": [18.859, 3.691, 5.79], "face": "(100)", "cells_in_the_ending": 1, "outer_planes_before_relaxing": "Si, Si at 1.0 Å, Ir₂ at 1.6 Å, Si at 2.6 Å", "on_the_relaxed_bare_face": "each element's outermost atom lies at a depth of 0.0 Å for Si and 1.7 Å for Ir", "note": "The lattice lengths are the unstrained crystal's, and the bare levels the strained film's.", "bare_work_function_eV": 4.81}, "fit": "5 cells of Ir₃Si₄(100) on 4 of NaTmS₂(10-11), with [01-1] along [01-1-1], in 103.6 Å² and 236 atoms; the film is strained by +1.4% and −4.5% in the plane and +1.1% along its normal", "values": {"electron_barrier_eV": 0.71, "hole_barrier_eV": 2.45, "work_of_separation_J_per_m2": 1.13, "shortest_distance_across_A": 2.17, "interface_dipole_eV": 1.61}, "standard_errors": {}, "definitions": {"electron_barrier_eV": "The substrate's conduction edge less the Fermi level.", "hole_barrier_eV": "The Fermi level less the substrate's valence edge.", "work_of_separation_J_per_m2": "The energy to part the interface into two relaxed slabs, with the film still strained.", "shortest_distance_across_A": "The shortest distance between an atom of the substrate and one of the film.", "interface_dipole_eV": "How far joining raises the film's levels against the substrate's, from where a common vacuum level puts them."}, "search": ["the learned potential PET-MAD, with D3's dispersion, relaxed 48 placings of 3 pairs of endings, and has a work of separation of 1.26 J/m² for this one", "NaTmS₂(10-11) is made neutral by a partly filled outer plane, and ends, before relaxing and in 2 cells of its face, in Na, S₂ at 0.8 Å, Tm₂ at 1.7 Å, S₂ at 2.5 Å", "Ir₃Si₄ ends, before relaxing and in one cell of its face, in Si, Si at 1.0 Å, Ir₂ at 1.6 Å, Si at 2.6 Å", "the potential has no spin, and was given Y in place of Tm"], "other_endings": ["in the same DFT with Ir₃Si₄ ending in Si, Ir at 0.3 Å, Ir at 1.5 Å, Si at 1.9 Å, which ranks 0.15 J/m² behind: electron barrier 1.01 eV, hole barrier 2.16 eV, dipole +1.29 eV and work of separation 1.04 J/m², with a bare work function of 4.78 eV for Ir₃Si₄ and Si–S nearest across (its joined cell's furthest atom, of Si, moved 0.89 Å)", "in the same DFT with Ir₃Si₄ ending in Si, Ir₂ at 1.0 Å, Si at 1.6 Å, Si at 2.6 Å, which ranks 0.48 J/m² behind: electron barrier 1.31 eV, hole barrier 1.86 eV, dipole +0.97 eV and work of separation 0.94 J/m², with a bare work function of 4.77 eV for Ir₃Si₄ and Si–S nearest across (its joined cell's furthest atom, of Si, moved 1.47 Å; less sure, for a rearranged joined cell and a rearranged bare slab)"], "bonding": "shortest distance across 2.17 Å (Si–S, the film's atom first); contacts within 1.17 times their covalent radii and 0.7 Å of both atoms' shortest: Si–S 3.9 per nm² at 2.17–2.40 Å, Si–Na 1.9 per nm² at 2.69–2.87 Å, Si–Tm 2.9 per nm² at 2.91–3.04 Å, Ir–Na 1.0 per nm² at 3.14 Å", "structure": {"cell_A": [[-1.948, 6.646, 0.0], [-13.636, -6.646, 0.0], [0.0, 0.0, 53.76]], "symbols": "Na S S Tm Tm S S Na Na S S Tm Tm S S Na Na S S Tm Tm S S Na Na S S Tm Tm S S Na Na S S Tm Tm S S Na Na S S Tm Tm S S Na Na S S Tm Tm S S Na Na S S Tm Tm S S Na Na S S Tm Tm S S Na Na S S Tm Tm S S Na Na S S Tm Tm S S Na Na S S Tm Tm S S Na Si Ir Ir Si Si Si Ir Ir Si Si Ir Ir Si Si Si Ir Ir Si Si Si Ir Ir Si Si Ir Ir Si Si Si Ir Ir Si Si Si Ir Ir Si Si Ir Ir Si Si Si Ir Ir Si Si Si Ir Ir Si Si Ir Ir Si Si Si Ir Ir Si Si Si Ir Ir Si Si Ir Ir Si Si Si Ir Ir Si Si Si Ir Ir Si Si Ir Ir Si Si Si Ir Ir Si Si Si Ir Ir Si Si Ir Ir Si Si Si Ir Ir Si Si Si Ir Ir Si Si Ir Ir Si Si Si Ir Ir Si Si Si Ir Ir Si Si Ir Ir Si Si Si Ir Ir Si Si Si Ir Ir Si Si Ir Ir Si Si", "substrate_atoms": 96, "positions_from_the_learned_potential_A": [[-5.88, 3.42, 7.32], [-3.92, 5.15, 7.85], [-5.82, -1.41, 7.8], [-7.81, -0.09, 8.85], [-3.87, -0.01, 8.89], [-5.87, 1.79, 9.57], [-1.92, 1.75, 9.62], [-3.87, 3.7, 10.38], [-7.82, 3.71, 10.37], [-1.94, 5.64, 11.33], [-3.91, -1.0, 11.34], [-5.85, 0.76, 12.15], [-1.94, 0.75, 12.14], [-3.9, 2.41, 13.05], [-7.79, 2.41, 13.05], [-1.95, 4.36, 13.86], [-5.84, 4.36, 13.86], [-5.84, -0.33, 14.66], [-1.95, -0.33, 14.66], [-3.9, 1.32, 15.52], [-7.79, 1.32, 15.52], [-1.95, 2.98, 16.37], [-5.84, 2.98, 16.37], [-5.84, -1.71, 17.18], [-3.9, 4.93, 17.18], [-3.9, 0.24, 17.99], [-7.79, 0.24, 17.99], [-1.95, 1.9, 18.84], [-5.84, 1.9, 18.84], [-7.79, 3.55, 19.7], [-3.9, 3.55, 19.7], [-3.9, -1.14, 20.51], [-1.95, 5.5, 20.51], [-1.95, 0.81, 21.31], [-5.84, 0.81, 21.31], [-7.77, 2.49, 22.17], [-3.89, 2.51, 22.19], [-5.85, 4.22, 23.15], [-1.95, 4.17, 23.14], [-1.94, -0.48, 23.74], [-5.88, -0.56, 23.87], [-7.72, 1.32, 24.62], [-3.92, 1.43, 24.7], [-5.88, 3.05, 25.61], [-1.92, 3.05, 25.69], [-3.77, 5.07, 26.23], [-6.02, -2.12, 26.67], [-4.01, 0.08, 26.92], [-11.72, -3.22, 7.32], [-9.76, -1.49, 7.85], [-13.61, -1.41, 7.8], [-1.97, 6.55, 8.85], [-11.67, -0.01, 8.89], [-11.71, -4.86, 9.57], [-9.72, 1.75, 9.62], [-9.71, -2.94, 10.38], [-13.67, -2.93, 10.37], [-7.78, -1.01, 11.33], [-11.7, -1.0, 11.34], [-13.64, 0.76, 12.15], [-9.74, 0.75, 12.14], [-9.74, -4.23, 13.05], [-13.64, -4.23, 13.05], [-7.79, -2.28, 13.86], [-11.69, -2.28, 13.86], [-13.64, -0.33, 14.66], [-9.74, -0.33, 14.66], [-11.69, 1.32, 15.52], [-13.64, -5.32, 15.52], [-7.79, -3.66, 16.37], [-11.69, -3.66, 16.37], [-13.64, -1.71, 17.18], [-9.74, -1.71, 17.18], [-11.69, 0.24, 17.99], [-13.64, -6.41, 17.99], [-9.74, 1.9, 18.84], [-11.69, -4.75, 18.84], [-13.64, -3.09, 19.7], [-9.74, -3.09, 19.7], [-11.69, -1.14, 20.51], [-7.79, -1.14, 20.51], [-9.74, 0.81, 21.31], [-13.64, 0.81, 21.31], [-13.64, -4.15, 22.22], [-9.76, -4.18, 22.19], [-11.68, -2.54, 23.21], [-7.79, -2.53, 23.17], [-9.71, -0.6, 23.81], [-13.68, -0.61, 23.93], [-13.73, -5.31, 24.69], [-11.66, 1.22, 24.69], [-11.74, -3.87, 25.68], [-9.67, 2.85, 25.53], [-9.72, -2.14, 26.33], [-13.55, -2.05, 26.65], [-11.66, -0.25, 26.91], [-14.35, -3.26, 46.44], [-2.98, 3.02, 46.03], [-12.91, -4.54, 44.97], [-1.61, 1.81, 44.62], [-3.52, 3.62, 43.87], [-13.66, -3.88, 42.85], [-2.18, 2.34, 42.24], [-12.04, -5.42, 42.19], [-0.54, 0.78, 41.17], [-1.51, 4.1, 40.45], [-1.72, 1.9, 39.4], [-12.51, -4.99, 39.35], [-3.34, 3.42, 38.76], [-13.82, -3.73, 37.76], [-2.58, 5.13, 37.0], [-2.52, 2.69, 36.63], [-13.33, -4.2, 35.44], [-15.21, 0.01, 35.09], [-2.03, 2.22, 34.32], [-12.48, -4.96, 33.29], [-3.33, 3.48, 32.76], [-14.11, -3.42, 32.73], [-0.68, 0.97, 31.63], [-1.53, 4.14, 30.83], [-3.71, 4.01, 29.95], [-13.66, -4.12, 29.9], [-2.16, 2.42, 28.72], [-12.34, -5.23, 28.29], [-12.01, -0.6, 46.44], [-14.28, -0.96, 46.03], [-10.57, -1.88, 44.97], [-12.9, -2.18, 44.62], [-14.82, -0.37, 43.87], [-11.32, -1.22, 42.85], [-13.48, -1.65, 42.24], [-9.71, -2.76, 42.19], [-11.83, -3.21, 41.17], [-12.81, 0.11, 40.45], [-13.02, -2.09, 39.4], [-10.17, -2.34, 39.35], [-14.64, -0.56, 38.76], [-11.48, -1.07, 37.76], [-11.93, -5.5, 37.0], [-13.82, -1.29, 36.63], [-10.99, -1.54, 35.44], [-10.93, -3.98, 35.09], [-13.33, -1.77, 34.32], [-10.2, -2.26, 33.28], [-14.64, -0.53, 32.7], [-11.82, -0.72, 32.68], [-12.04, -2.95, 31.56], [-13.02, 0.3, 30.77], [-15.11, -0.37, 29.76], [-11.28, -1.17, 29.87], [-13.4, -1.89, 28.97], [-9.86, -2.33, 28.48], [-9.67, 2.06, 46.44], [-11.94, 1.69, 46.03], [-8.23, 0.78, 44.97], [-10.57, 0.48, 44.62], [-10.53, -4.36, 43.87], [-8.98, 1.44, 42.85], [-11.14, 1.01, 42.24], [-7.37, -0.1, 42.19], [-9.5, -0.55, 41.17], [-8.52, -3.87, 40.45], [-10.68, 0.57, 39.4], [-7.83, 0.32, 39.35], [-10.35, -4.55, 38.76], [-9.14, 1.59, 37.76], [-9.59, -2.84, 37.0], [-11.48, 1.36, 36.63], [-8.65, 1.12, 35.44], [-8.59, -1.32, 35.09], [-10.99, 0.89, 34.32], [-7.86, 0.38, 33.31], [-10.35, -4.47, 32.73], [-9.46, 1.95, 32.67], [-9.67, -0.23, 31.62], [-8.6, -3.45, 30.81], [-10.76, -4.07, 29.85], [-8.82, 1.83, 29.78], [-10.96, 1.09, 29.35], [-7.67, 0.56, 28.13], [-5.39, -1.93, 46.44], [-7.65, -2.29, 46.03], [-5.89, 3.44, 44.97], [-8.23, 3.14, 44.62], [-8.2, -1.7, 43.87], [-6.65, 4.1, 42.85], [-6.86, -2.98, 42.24], [-5.03, 2.56, 42.19], [-7.16, 2.11, 41.17], [-6.18, -1.22, 40.45], [-8.34, 3.23, 39.4], [-5.5, 2.98, 39.35], [-8.02, -1.89, 38.76], [-6.8, 4.24, 37.76], [-7.25, -0.18, 37.0], [-7.19, -2.62, 36.63], [-6.31, 3.78, 35.44], [-6.25, 1.34, 35.09], [-6.71, -3.1, 34.32], [-5.47, 3.01, 33.33], [-8.03, -1.84, 32.72], [-5.17, -2.09, 32.8], [-7.31, 2.31, 31.69], [-6.28, -1.09, 31.0], [-8.31, -1.13, 29.8], [-6.6, 3.95, 30.04], [-6.68, -2.65, 28.83], [-5.24, 2.81, 28.46], [-3.05, 0.73, 46.44], [-5.32, 0.37, 46.03], [-1.61, -0.55, 44.97], [-3.94, -0.85, 44.62], [-5.86, 0.96, 43.87], [-2.36, 0.11, 42.85], [-4.52, -0.32, 42.24], [-2.69, 5.21, 42.19], [-4.82, 4.77, 41.17], [-3.85, 1.44, 40.45], [-4.06, -0.76, 39.4], [-3.16, 5.64, 39.35], [-5.68, 0.77, 38.76], [-2.52, 0.26, 37.76], [-4.92, 2.48, 37.0], [-4.86, 0.03, 36.63], [-2.03, -0.21, 35.44], [-3.91, 4.0, 35.09], [-4.37, -0.44, 34.32], [-3.15, 5.7, 33.31], [-5.68, 0.8, 32.77], [-2.83, 0.61, 32.68], [-4.98, 5.04, 31.7], [-3.93, 1.77, 30.79], [-6.08, 1.04, 29.95], [-2.24, 0.31, 29.84], [-4.36, -0.47, 29.53], [-3.21, 5.53, 28.25]], "relaxed_positions_A": [[-5.88, 3.42, 7.32], [-3.92, 5.15, 7.85], [-5.82, -1.41, 7.8], [-7.81, -0.09, 8.85], [-3.87, -0.01, 8.89], [-5.87, 1.79, 9.57], [-1.92, 1.75, 9.62], [-3.87, 3.7, 10.38], [-7.82, 3.71, 10.37], [-1.94, 5.64, 11.33], [-3.91, -1.0, 11.34], [-5.85, 0.76, 12.15], [-1.94, 0.75, 12.14], [-3.9, 2.41, 13.05], [-7.79, 2.41, 13.05], [-1.95, 4.36, 13.86], [-5.84, 4.36, 13.86], [-5.84, -0.33, 14.66], [-1.95, -0.33, 14.66], [-3.9, 1.32, 15.52], [-7.79, 1.32, 15.52], [-1.95, 2.98, 16.37], [-5.84, 2.98, 16.37], [-5.84, -1.71, 17.18], [-3.9, 4.93, 17.18], [-3.9, 0.24, 17.99], [-7.79, 0.24, 17.99], [-1.95, 1.9, 18.84], [-5.84, 1.9, 18.84], [-7.79, 3.55, 19.7], [-3.9, 3.55, 19.7], [-3.9, -1.14, 20.51], [-1.95, 5.5, 20.51], [-1.95, 0.81, 21.31], [-5.84, 0.81, 21.31], [-7.77, 2.47, 22.15], [-3.89, 2.5, 22.18], [-5.85, 4.16, 23.11], [-1.95, 4.11, 23.09], [-1.94, -0.51, 23.73], [-5.89, -0.59, 23.88], [-7.75, 1.35, 24.54], [-3.92, 1.44, 24.65], [-5.88, 3.0, 25.57], [-1.93, 3.02, 25.65], [-3.75, 5.0, 26.19], [-6.02, -2.21, 26.57], [-3.97, 0.03, 26.83], [-11.72, -3.22, 7.32], [-9.76, -1.49, 7.85], [-13.61, -1.41, 7.8], [-1.97, 6.55, 8.85], [-11.67, -0.01, 8.89], [-11.71, -4.86, 9.57], [-9.72, 1.75, 9.62], [-9.71, -2.94, 10.38], [-13.67, -2.93, 10.37], [-7.78, -1.01, 11.33], [-11.7, -1.0, 11.34], [-13.64, 0.76, 12.15], [-9.74, 0.75, 12.14], [-9.74, -4.23, 13.05], [-13.64, -4.23, 13.05], [-7.79, -2.28, 13.86], [-11.69, -2.28, 13.86], [-13.64, -0.33, 14.66], [-9.74, -0.33, 14.66], [-11.69, 1.32, 15.52], [-13.64, -5.32, 15.52], [-7.79, -3.66, 16.37], [-11.69, -3.66, 16.37], [-13.64, -1.71, 17.18], [-9.74, -1.71, 17.18], [-11.69, 0.24, 17.99], [-13.64, -6.41, 17.99], [-9.74, 1.9, 18.84], [-11.69, -4.75, 18.84], [-13.64, -3.09, 19.7], [-9.74, -3.09, 19.7], [-11.69, -1.14, 20.51], [-7.79, -1.14, 20.51], [-9.74, 0.81, 21.31], [-13.64, 0.81, 21.31], [-13.64, -4.16, 22.2], [-9.77, -4.21, 22.17], [-11.68, -2.59, 23.13], [-7.8, -2.58, 23.09], [-9.7, -0.62, 23.81], [-13.71, -0.63, 23.94], [-13.74, -5.29, 24.6], [-11.67, 1.25, 24.65], [-11.77, -3.88, 25.59], [-9.68, 2.87, 25.42], [-9.75, -2.2, 26.28], [-13.55, -2.09, 26.53], [-11.69, -0.26, 26.85], [-14.32, -3.28, 46.42], [-2.95, 3.0, 46.02], [-12.88, -4.56, 44.95], [-1.58, 1.78, 44.6], [-3.49, 3.59, 43.85], [-13.63, -3.9, 42.84], [-2.16, 2.31, 42.23], [-12.02, -5.44, 42.18], [-0.51, 0.76, 41.15], [-1.48, 4.08, 40.43], [-1.69, 1.88, 39.39], [-12.48, -5.02, 39.34], [-3.31, 3.4, 38.75], [-13.79, -3.75, 37.74], [-2.55, 5.11, 36.98], [-2.49, 2.67, 36.62], [-13.3, -4.22, 35.43], [-15.18, -0.02, 35.07], [-2.0, 2.19, 34.31], [-12.48, -4.97, 33.27], [-3.31, 3.46, 32.74], [-14.1, -3.43, 32.7], [-0.64, 0.96, 31.58], [-1.55, 4.18, 30.78], [-3.73, 3.95, 29.9], [-13.67, -4.08, 29.87], [-2.16, 2.38, 28.62], [-12.36, -5.15, 28.21], [-11.98, -0.63, 46.42], [-14.25, -0.99, 46.02], [-10.54, -1.9, 44.95], [-12.88, -2.2, 44.6], [-14.79, -0.39, 43.85], [-11.29, -1.24, 42.84], [-13.45, -1.67, 42.23], [-9.68, -2.78, 42.18], [-11.81, -3.23, 41.15], [-12.78, 0.09, 40.43], [-12.99, -2.11, 39.39], [-10.14, -2.36, 39.34], [-14.61, -0.59, 38.75], [-11.45, -1.1, 37.74], [-11.9, -5.52, 36.98], [-13.79, -1.32, 36.62], [-10.96, -1.56, 35.43], [-10.9, -4.0, 35.07], [-13.3, -1.79, 34.31], [-10.17, -2.29, 33.26], [-14.61, -0.53, 32.68], [-11.78, -0.76, 32.64], [-12.02, -2.98, 31.53], [-12.99, 0.29, 30.76], [-15.05, -0.3, 29.71], [-11.29, -1.17, 29.83], [-13.41, -1.87, 28.91], [-9.88, -2.37, 28.44], [-9.65, 2.03, 46.42], [-11.91, 1.67, 46.02], [-8.2, 0.76, 44.95], [-10.54, 0.46, 44.6], [-10.51, -4.38, 43.85], [-8.96, 1.42, 42.84], [-11.12, 0.99, 42.23], [-7.34, -0.12, 42.18], [-9.47, -0.57, 41.15], [-8.49, -3.9, 40.43], [-10.65, 0.55, 39.39], [-7.81, 0.3, 39.34], [-10.32, -4.57, 38.75], [-9.11, 1.56, 37.74], [-9.56, -2.86, 36.98], [-11.45, 1.34, 36.62], [-8.62, 1.1, 35.43], [-8.56, -1.34, 35.07], [-10.96, 0.86, 34.31], [-7.84, 0.35, 33.29], [-10.34, -4.5, 32.72], [-9.43, 1.92, 32.64], [-9.64, -0.25, 31.55], [-8.57, -3.49, 30.8], [-10.72, -4.11, 29.84], [-8.84, 1.74, 29.76], [-10.97, 1.07, 29.29], [-7.62, 0.5, 28.08], [-5.36, -1.95, 46.42], [-7.63, -2.32, 46.02], [-5.87, 3.42, 44.95], [-8.2, 3.11, 44.6], [-8.17, -1.72, 43.85], [-6.62, 4.08, 42.84], [-6.83, -3.0, 42.23], [-5.0, 2.53, 42.18], [-7.13, 2.09, 41.15], [-6.16, -1.24, 40.43], [-8.32, 3.2, 39.39], [-5.47, 2.96, 39.34], [-7.99, -1.92, 38.75], [-6.78, 4.22, 37.74], [-7.22, -0.21, 36.98], [-7.17, -2.65, 36.62], [-6.28, 3.75, 35.43], [-6.22, 1.31, 35.07], [-6.68, -3.12, 34.31], [-5.45, 2.99, 33.3], [-8.0, -1.86, 32.71], [-5.13, -2.11, 32.76], [-7.29, 2.29, 31.66], [-6.28, -1.1, 30.96], [-8.3, -1.21, 29.76], [-6.62, 3.95, 30.01], [-6.7, -2.73, 28.81], [-5.26, 2.8, 28.4], [-3.02, 0.7, 46.42], [-5.29, 0.34, 46.02], [-1.58, -0.57, 44.95], [-3.91, -0.87, 44.6], [-5.83, 0.93, 43.85], [-2.33, 0.09, 42.84], [-4.49, -0.34, 42.23], [-2.66, 5.19, 42.18], [-4.79, 4.75, 41.15], [-3.82, 1.42, 40.43], [-4.03, -0.78, 39.39], [-3.13, 5.62, 39.34], [-5.65, 0.74, 38.75], [-2.49, 0.23, 37.74], [-4.89, 2.45, 36.98], [-4.83, 0.01, 36.62], [-2.0, -0.23, 35.43], [-3.89, 3.97, 35.07], [-4.34, -0.46, 34.31], [-3.13, 5.68, 33.28], [-5.67, 0.78, 32.76], [-2.79, 0.58, 32.66], [-4.94, 5.03, 31.62], [-3.9, 1.74, 30.76], [-6.07, 1.05, 29.93], [-2.24, 0.27, 29.82], [-4.37, -0.47, 29.45], [-3.16, 5.49, 28.24]], "largest_force_eV_per_A": 0.048}, "notes_on_the_results": {"warnings": ["NaTmS₂'s bare levels, and so the dipole, are those of its partly filled plane, and may be far from a real surface's. So may the line-up, where the crystals hardly bond."]}, "run_times": ["structure search with the learned potential PET-MAD and D3 (236 atoms): 468 s on 16 vCPUs (Intel Xeon).", "r²SCAN+rVV10 potentials and edges of a bulk crystal in our DFT code (4 atoms): 8 s on 16 vCPUs (Intel Xeon).", "HSE06 band edges of a bulk crystal in our DFT code (4 atoms): 19 s on 16 vCPUs (AMD EPYC).", "r²SCAN+rVV10 relaxation of a slab in our DFT code, 3 runs (236 atoms): 603 to 1,587 s each on 60 vCPUs (AMD EPYC).", "r²SCAN+rVV10 single point of a slab in our DFT code, 3 runs (236 atoms): 325 to 407 s each on 60 vCPUs (AMD EPYC, Intel Xeon).", "r²SCAN+rVV10 relaxation of a slab in our DFT code, 4 runs (96 to 140 atoms): 299 to 1,600 s each on 16 vCPUs (Intel Xeon).", "r²SCAN+rVV10 single point of a slab in our DFT code, 4 runs (96 to 140 atoms): 130 to 328 s each on 16 vCPUs (Intel Xeon)."]}